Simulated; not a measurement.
{"formula": "Ca3Y3Ni4", "space_group": "Amm2", "property": "orbital make-up of the electronic states", "method": {"name": "r²SCAN, with Löwdin's projections of the states", "program": "our DFT code", "known_error": "In our tests on 61 crystals, our DFT code and VASP agreed within 0.05 eV on a centre and 1 point on a share nine times in ten, but another choice of orbitals often changes a share by 10 to 60% of itself, and typically moves a centre by 0.1 eV, or by 0.3 for an early metal's d and 0.7 for a metal's p."}, "notes": ["Our DFT code projects the states on free atoms' orbitals, made orthogonal by Löwdin's method, and our own script averages over energy, so counts and shares are approximate.", "A shell's centre is the mean energy of the middle 80% of its filled states, over all its element's atoms, and its marks are the means around their 10% and 90% points. Its count includes its share of the bonds, so a formally empty shell has one too.", "Energies are from the Fermi level, and states are counted down to −12 eV, or −17 for Y 4d. A shell may have gaps between its marks, so its centre is a mean and needn't be a level. Weight in a distant band can pull a mark far out, and the centre too.", "Densities of states are of both spins, and are converged to about 5%, except beside narrow peaks and in dips. Those at the Fermi level are averaged over about 0.1 eV, so beside a steep edge they take in its tail.", "The rest of the states lies in shells that aren't named, such as most elements' outer s, or in no orbital, as between the atoms. Most metals' empty p shells aren't projected on, so their neighbours' counts and shares take in part of that weight.", "The empty d shell of Ca is projected on for the shares, and not for the counts.", "The d shells of Ca and Y are wide enough to take in part of the neighbours' states, so their weight in the filled states and at the Fermi level can be too high."], "structure": {"cell": {"a": 3.996, "b": 10.468, "c": 10.938}, "sites": [["Ca", "2a", 0, 0, 0], ["Ca", "4e", 0.5, 0.2462, 0.0886], ["Y", "2a", 0, 0, 0.6735], ["Y", "4d", 0, 0.1663, 0.3396], ["Ni", "2b", 0.5, 0, 0.2409], ["Ni", "2b", 0.5, 0, 0.4592], ["Ni", "4e", 0.5, 0.1157, 0.8267]], "relaxed_in": "r²SCAN", "starting_structure": "a guess, made by putting other elements into a known structure and scaling its cell"}, "values": {"filled_shells": {"Y 4d": {"electrons_per_atom": 2.2, "centre_eV": -1.82, "lower_mark_eV": -3.2, "upper_mark_eV": -0.3}, "Ni 3d": {"electrons_per_atom": 9.0, "centre_eV": -1.68, "lower_mark_eV": -2.4, "upper_mark_eV": -1.0}}, "states_at_the_fermi_level_per_eV_per_atom": 0.71, "mean_states_per_eV_per_atom_in_ranges_from_the_fermi_level": {"−1.5 to 0 eV": 1.32, "−0.3 to 0 eV": 0.69, "0 to 0.3 eV": 0.83, "0 to 1.5 eV": 1.07}, "shares_at_the_fermi_level_percent": {"Y 4d": 34, "Ni 3d": 21, "Ca 3d": 20, "the rest": 25}, "states_at_the_fermi_level_per_eV_per_atom_of_its_element": {"Ca 3d": 0.47, "Y 4d": 0.79, "Ni 3d": 0.37}}, "ground_state": {"method": "r²SCAN", "program": "our DFT code", "energy_above_hull_meV_per_atom": 128, "magnetic_order": "none"}, "notes_on_the_results": {"notes": ["Within 1.5 eV of the Fermi level the density of states, per eV and atom and averaged over about 0.1 eV, is highest (3.73) at −1.15 eV. It stays above half of that from −1.33 to −1.02 eV. Within 1.5 eV of the Fermi level it is lowest (0.35) at −0.50 eV."]}, "run_times": {"this_property": ["Our DFT code, r²SCAN single point with density of states, 2 runs (10 atoms, 225 k-points, 1,377-point k-mesh for the density of states): 55 to 57 s each on 16 vCPUs (AMD EPYC).", "Of these, the runs added for the analysis of the shells (methods run: r²SCAN) used 15 vCPU-minutes.", "Of these, the runs added for the analysis of the Fermi level (methods run: r²SCAN) used 15 vCPU-minutes.", "A calculation may also rest on runs that weren't added for it."]}}